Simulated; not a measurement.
{"formula": "Ag4MgPd3O8", "space_group": "C2/m", "property": "orbital make-up of the electronic states", "method": {"name": "r²SCAN, with Löwdin's projections of the states", "program": "our DFT code", "known_error": "In our tests on 61 crystals, our DFT code and VASP agreed within 0.05 eV on a centre and 1 point on a share nine times in ten, but another choice of orbitals often changes a share by 10 to 60% of itself, and typically moves a centre by 0.1 eV, or by 0.3 for an early metal's d and 0.7 for a metal's p."}, "notes": ["Our DFT code projects the states on free atoms' orbitals, made orthogonal by Löwdin's method, and our own script averages over energy, so counts and shares are approximate.", "A shell's centre is the mean energy of the middle 80% of its filled states, over all its element's atoms, and its marks are the means around their 10% and 90% points. Its count includes its share of the bonds, so a formally empty shell has one too.", "What a shell has below the lowest energy that is counted, as in the 2s bands of N, O and F, is left out, so its count can be short.", "Energies are from the Fermi level, and states are counted down to −12 eV. A shell may have gaps between its marks, so its centre is a mean and needn't be a level. Weight in a distant band can pull a mark far out, and the centre too.", "Densities of states are of both spins, and are converged to about 5%, except beside narrow peaks and in dips. Those at the Fermi level are averaged over about 0.1 eV, so beside a steep edge they take in its tail.", "The rest of the states lies in shells that aren't named, such as most elements' outer s, or in no orbital, as between the atoms. Most metals' empty p shells aren't projected on, so their neighbours' counts and shares take in part of that weight.", "The remaining notes are on the crystal's structure and ground state.", "Without a U, r²SCAN can turn an insulating oxide or halide with moments into a metal.", "r²SCAN can give a metal moments that are too large, or that the real one lacks, and can choose the wrong order."], "caution": "The crystal's structure or ground state is in some doubt; see the notes after the results.", "values": {"filled_shells": {"Ag 4d": {"electrons_per_atom": 9.7, "centre_eV": -4.4, "lower_mark_eV": -6.0, "upper_mark_eV": -2.9}, "Pd 4d": {"electrons_per_atom": 8.1, "centre_eV": -4.46, "lower_mark_eV": -7.5, "upper_mark_eV": -2.0}, "O 2p": {"electrons_per_atom": 5.0, "centre_eV": -4.97, "lower_mark_eV": -7.5, "upper_mark_eV": -2.2}}, "states_at_the_fermi_level_per_eV_per_atom": 0.27, "mean_states_per_eV_per_atom_in_ranges_from_the_fermi_level": {"−1.5 to 0 eV": 0.12, "−0.3 to 0 eV": 0.17, "0 to 0.3 eV": 0.4, "0 to 1.5 eV": 0.42}, "shares_at_the_fermi_level_percent": {"Pd 4d": 42, "O 2p": 35, "Ag 4d": 4, "the rest": 19}, "states_at_the_fermi_level_per_eV_per_atom_of_its_element": {"Ag 4d": 0.048, "Pd 4d": 0.61, "O 2p": 0.19}}, "structure": {"cell": {"a": 10.81, "b": 6.149, "c": 7.175, "beta": 119.46}, "sites": [["Ag", "2a", 0, 0, 0], ["Ag", "2b", 0, 0.5, 0], ["Ag", "4e", 0.25, 0.25, 0], ["Mg", "2c", 0, 0, 0.5], ["Pd", "2d", 0, 0.5, 0.5], ["Pd", "4f", 0.25, 0.25, 0.5], ["O", "4i", 0.1142, 0, 0.3338], ["O", "4i", 0.3754, 0, 0.6741], ["O", "8j", 0.1394, 0.2554, 0.662]], "relaxed_in": "r²SCAN", "starting_structure": "a guess, made by putting other elements into another crystal's structure, and relaxing or resizing it with learned potentials"}, "ground_state": {"method": "r²SCAN", "program": "our DFT code", "energy_above_hull_meV_per_atom": 0, "magnetic_order": "ferromagnetic", "kind_of_order_is_decided_in_this_method": false}, "notes_on_the_results": {"notes": ["Within 1.5 eV of the Fermi level the density of states, per eV and atom and averaged over about 0.1 eV, is highest (0.65) at +0.75 eV. It stays above half of that from +0.08 to +1.23 eV. Within 1.5 eV of the Fermi level it is lowest (0.012) at −1.15 eV.", "The remaining notes are on the crystal's structure and ground state.", "The crystal's relaxation began in space group R-3m with 16 atoms in the primitive cell, and didn't keep that symmetry.", "The magnetic order is undecided, since the orders that were compared may have ended in different structures or states."]}, "run_times": {"this_property": ["Our DFT code, r²SCAN single point with density of states (16 atoms, 384 k-points, 2,156-point k-mesh for the density of states, spin-polarised): 2.7 min on 16 vCPUs (AMD EPYC)."]}}